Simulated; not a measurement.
{"material": "Pnnm Pd₂B(101) on P6₃mc GaN(11-20)", "family": "metals on semiconductors and insulators", "design": {"substrate": "GaN", "film": "Pd2B", "fit": 1}, "method": "One abrupt interface between two stoichiometric slabs in vacuum, at 0 K, with the film strained to the substrate. Indices are on the axes of each space group's standard setting. Each crystal was relaxed beforehand in r²SCAN+rVV10 in VASP. The learned potential PET-MAD ranked its faces and endings, and with D3 chose the arrangement, and but for magnetic metals and some other magnets set the film's thinning and inner displacements and each slab's far face, which DFT holds as they are. r²SCAN+rVV10 in our DFT code (PAW, 480 eV, dipole correction) relaxed up to 6 Å on each side of the interface, and the same atoms of each slab alone, for up to three pairs of endings. The values are those of the pair with the highest work of separation less the cost of its two cuts, which is the potential's less what the bare slabs gain in DFT. Band edges are those of the unstrained bulk crystals in HSE06, plus any spin–orbit shift from r²SCAN in VASP, lined up by the atoms' potentials in each slab's middle, and followed to the interface along any field there.", "check_against_measurements": {"summary": "The barriers were compared with published measurements on 249 pairs, whatever face was measured and with a pair's two barriers related by its measured gap, and were 0.45 eV off for electrons and 0.53 for holes (root mean square), with the largest misses on wide gaps. Their differences between two substrates under one metal beat predicting none, though for electrons only narrowly without the gaps of over 5 eV, but those between two metals on one substrate didn't: they were 0.44 eV off against 0.38, though 70% of those measured at 0.2 eV or more had the right sign. The works were compared with those of 62 pairs, mostly from liquid drops on ceramics or glass and then raised by 28% (the median by which the solid metals' calculated surface energies exceed their liquids' measured surface tensions), and were 0.76 J/m² too high on average, most of all on nitrides, SiC and diamond, and their differences were worse than predicting none (1.04 against 0.54 J/m²). The dipole is unchecked. Where two metals' barriers were calculated to differ by 0.65 eV or more, the measured difference was typically a third of that, so a ranking of metals is the calculation's, and may not hold in real contacts. The 25 electron barriers that were calculated at 0.6 eV or less, with 1.5 eV or more for holes, were 0.5 eV too low on average. About a fifth of the library was added after this comparison: most of its magnets, ordered alloys and semimetals, every crystal of over 24 atoms, and those with Pr, Nd or a noble gas. Eleven electron barriers with those metals, seven of them Cr's, were then 0.77 eV off, or 0.43 without Cr on BN, which was 2.2 eV too low. Three more were stopped unfinished.", "properties": {"electron barrier": {"bar": "missed, with an error in a change of substrate of 0.63 eV, against a bar of 0.40 and 1.31 for predicting no change", "least_change_taken_as_resolved": "0.65 eV"}, "hole barrier": {"bar": "missed, with an error in a change of substrate of 0.80 eV, against a bar of 0.40 and 1.71 for predicting no change", "least_change_taken_as_resolved": "0.8 eV"}}, "failed": {"a barrier's change between two metals on one substrate": "an error of 0.44 eV, against a bar of 0.40 and 0.38 for predicting no change", "work of separation": "an error in a change of 1.04 J/m², against a bar of 0.45 and 0.54 for predicting no change"}}, "known_limit": "Against measurements of liquid metals on crystals with a gap, this method's works of separation did worse than predicting no change. They are those of ideal, clean faces, and can be many times the measured ones, above all on diamond, SiC and nitrides.", "warnings": ["Nothing tests how far the two crystals would react in time, or whether this interface could be grown. Other faces, endings or oxygen contents can give very different values."], "substrate": {"formula": "GaN", "space_group": "P6_3mc", "lattice_lengths_A": [3.182, 3.182, 5.183], "face": "(11-20)", "cells_in_the_ending": 1, "outer_planes_before_relaxing": "Ga₂N₂, Ga₂N₂ at 1.6 Å", "on_the_relaxed_bare_face": "each element's outermost atom lies at a depth of 0.0 Å for N and 0.2 Å for Ga", "hse06_gap_eV": 3.2, "r2scan_rvv10_gap_without_spin_orbit_coupling_eV": 2.32, "spin_orbit_coupling_included": true, "bare_ionisation_energy_eV": 6.62, "bare_electron_affinity_eV": 3.42}, "film": {"formula": "Pd2B", "space_group": "Pnnm", "lattice_lengths_A": [4.702, 5.133, 3.137], "face": "(101)", "cells_in_the_ending": 1, "outer_planes_before_relaxing": "Pd₂, B₂ at 0.7 Å, Pd₂ at 1.3 Å, Pd₂ at 2.6 Å", "on_the_relaxed_bare_face": "each element's outermost atom lies at a depth of 0.0 Å for Pd and 0.4 Å for B", "note": "The lattice lengths are the unstrained crystal's, and the bare levels the strained film's.", "bare_work_function_eV": 5.12}, "fit": "1 cell of Pd₂B(101) on 1 of GaN(11-20), with [010] along [0001], in 28.6 Å² and 78 atoms; the film is strained by +1.0% and −2.5% in the plane and +0.9% along its normal", "values": {"electron_barrier_eV": 1.37, "hole_barrier_eV": 1.83, "work_of_separation_J_per_m2": 1.8, "shortest_distance_across_A": 2.15, "interface_dipole_eV": 0.32}, "standard_errors": {}, "definitions": {"electron_barrier_eV": "The substrate's conduction edge less the Fermi level.", "hole_barrier_eV": "The Fermi level less the substrate's valence edge.", "work_of_separation_J_per_m2": "The energy to part the interface into two relaxed slabs, with the film still strained.", "shortest_distance_across_A": "The shortest distance between an atom of the substrate and one of the film.", "interface_dipole_eV": "How far joining raises the film's levels against the substrate's, from where a common vacuum level puts them."}, "search": ["the learned potential PET-MAD, with D3's dispersion, relaxed 32 placings, and has a work of separation of 1.77 J/m² for this one", "GaN ends, before relaxing and in one cell of its face, in Ga₂N₂, Ga₂N₂ at 1.6 Å", "Pd₂B ends, before relaxing and in one cell of its face, in Pd₂, B₂ at 0.7 Å, Pd₂ at 1.3 Å, Pd₂ at 2.6 Å"], "other_endings": [], "bonding": "shortest distance across 2.15 Å (Pd–N, the film's atom first); contacts within 1.17 times their covalent radii and 0.7 Å of both atoms' shortest: Pd–N 7.0 per nm² at 2.15–2.18 Å, Pd–Ga 7.0 per nm² at 2.60–2.77 Å", "structure": {"cell_A": [[5.183, 0.0, 0.0], [0.0, 5.512, 0.0], [0.0, 0.0, 44.8]], "symbols": "Ga Ga N N Ga Ga N N Ga Ga N N Ga Ga N N Ga Ga N N Ga Ga N N Ga Ga N N Ga Ga N N Ga Ga N N Ga Ga N N Ga Ga N N Ga Ga N N Pd Pd B B Pd Pd Pd Pd B B Pd Pd Pd Pd B B Pd Pd Pd Pd B B Pd Pd Pd Pd B B Pd Pd", "substrate_atoms": 48, "positions_from_the_learned_potential_A": [[5.06, 0.73, 7.23], [2.46, 4.78, 7.23], [3.25, 0.93, 7.0], [0.66, 4.57, 7.0], [5.18, 3.65, 8.55], [2.59, 1.86, 8.55], [3.23, 3.68, 8.59], [0.64, 1.84, 8.59], [5.18, 0.91, 10.2], [2.59, 4.6, 10.2], [3.22, 0.93, 10.18], [0.63, 4.58, 10.18], [5.18, 3.67, 11.77], [2.59, 1.84, 11.77], [3.23, 3.67, 11.77], [0.64, 1.84, 11.77], [5.18, 0.92, 13.36], [2.59, 4.59, 13.36], [3.23, 0.92, 13.36], [0.64, 4.59, 13.36], [5.18, 3.67, 14.95], [2.59, 1.84, 14.95], [3.23, 3.67, 14.95], [0.64, 1.84, 14.95], [5.18, 0.92, 16.54], [2.59, 4.59, 16.54], [3.23, 0.92, 16.54], [0.64, 4.59, 16.54], [5.18, 3.67, 18.14], [2.59, 1.84, 18.14], [3.23, 3.67, 18.14], [0.64, 1.84, 18.14], [5.18, 0.92, 19.71], [2.59, 4.59, 19.72], [3.23, 0.91, 19.72], [0.64, 4.59, 19.73], [5.18, 3.67, 21.32], [2.59, 1.85, 21.28], [3.23, 3.68, 21.31], [0.64, 1.84, 21.3], [0.0, 0.91, 22.88], [2.59, 4.6, 22.9], [3.25, 0.9, 22.87], [0.64, 4.61, 22.92], [0.01, 3.69, 24.53], [2.57, 1.93, 24.31], [3.28, 3.68, 24.43], [0.67, 1.91, 24.34], [4.75, 1.76, 37.8], [3.66, 4.52, 37.8], [2.91, 0.88, 37.42], [0.32, 3.63, 37.42], [1.18, 5.36, 36.71], [2.05, 2.6, 36.7], [4.73, 3.48, 35.38], [3.68, 0.73, 35.38], [2.92, 2.56, 34.75], [0.31, 5.31, 34.75], [1.13, 1.59, 34.06], [2.1, 4.35, 34.06], [4.69, 5.21, 32.8], [3.72, 2.45, 32.8], [2.91, 4.26, 32.11], [0.32, 1.5, 32.12], [1.13, 3.31, 31.43], [2.1, 0.56, 31.43], [4.71, 1.41, 30.16], [3.72, 4.17, 30.17], [2.93, 0.46, 29.48], [0.32, 3.25, 29.49], [1.15, 5.04, 28.77], [2.1, 2.28, 28.88], [4.64, 3.21, 27.55], [3.78, 0.47, 27.5], [2.85, 2.25, 26.95], [0.33, 4.95, 26.79], [1.09, 1.3, 26.35], [2.16, 4.09, 26.27]], "relaxed_positions_A": [[5.06, 0.73, 7.23], [2.46, 4.78, 7.23], [3.25, 0.93, 7.0], [0.66, 4.57, 7.0], [5.18, 3.65, 8.55], [2.59, 1.86, 8.55], [3.23, 3.68, 8.59], [0.64, 1.84, 8.59], [5.18, 0.91, 10.2], [2.59, 4.6, 10.2], [3.22, 0.93, 10.18], [0.63, 4.58, 10.18], [5.18, 3.67, 11.77], [2.59, 1.84, 11.77], [3.23, 3.67, 11.77], [0.64, 1.84, 11.77], [5.18, 0.92, 13.36], [2.59, 4.59, 13.36], [3.23, 0.92, 13.36], [0.64, 4.59, 13.36], [5.18, 3.67, 14.95], [2.59, 1.84, 14.95], [3.23, 3.67, 14.95], [0.64, 1.84, 14.95], [5.18, 0.92, 16.54], [2.59, 4.59, 16.54], [3.23, 0.92, 16.54], [0.64, 4.59, 16.54], [5.18, 3.67, 18.14], [2.59, 1.84, 18.14], [3.23, 3.67, 18.14], [0.64, 1.84, 18.14], [5.18, 0.92, 19.72], [2.59, 4.59, 19.72], [3.23, 0.92, 19.72], [0.64, 4.59, 19.73], [5.18, 3.68, 21.33], [2.59, 1.85, 21.29], [3.23, 3.68, 21.31], [0.64, 1.84, 21.29], [0.01, 0.92, 22.89], [2.58, 4.61, 22.9], [3.25, 0.9, 22.87], [0.65, 4.62, 22.93], [0.01, 3.72, 24.57], [2.59, 1.93, 24.33], [3.28, 3.69, 24.43], [0.69, 1.94, 24.34], [4.75, 1.8, 37.79], [3.66, 4.55, 37.78], [2.91, 0.91, 37.41], [0.32, 3.66, 37.41], [1.18, 5.39, 36.69], [2.05, 2.64, 36.69], [4.73, 3.52, 35.37], [3.68, 0.76, 35.37], [2.92, 2.59, 34.74], [0.31, 5.35, 34.74], [1.13, 1.63, 34.04], [2.1, 4.38, 34.04], [4.69, 5.24, 32.79], [3.72, 2.49, 32.78], [2.91, 4.3, 32.1], [0.32, 1.54, 32.1], [1.13, 3.35, 31.42], [2.1, 0.59, 31.42], [4.7, 1.42, 30.15], [3.71, 4.18, 30.15], [2.92, 0.47, 29.47], [0.31, 3.26, 29.49], [1.15, 5.04, 28.74], [2.08, 2.27, 28.84], [4.63, 3.18, 27.53], [3.78, 0.42, 27.5], [2.86, 2.18, 26.9], [0.32, 4.9, 26.74], [1.08, 1.25, 26.34], [2.17, 4.04, 26.28]], "largest_force_eV_per_A": 0.046}, "run_times": ["structure search with the learned potential PET-MAD and D3 (78 atoms): 161 s on 16 vCPUs (AMD EPYC).", "r²SCAN+rVV10 potentials and edges of a bulk crystal in our DFT code (4 atoms): 6 s on 16 vCPUs (Intel Xeon).", "HSE06 band edges of a bulk crystal in our DFT code (4 atoms): 9 s on 16 vCPUs (Intel Xeon).", "r²SCAN+rVV10 relaxation of a slab in our DFT code, 3 runs (30 to 78 atoms): 54 to 439 s each on 16 vCPUs (Intel Xeon).", "r²SCAN+rVV10 single point of a slab in our DFT code, 3 runs (30 to 78 atoms): 64 to 305 s each on 16 vCPUs (Intel Xeon)."]}